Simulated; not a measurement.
{"material": "Pnma SrZnO₂(001) on P2₁/c Bi₂O₃(010)", "family": "junctions of semiconductors and insulators", "design": {"substrate": "Bi2O3", "film": "SrZnO2", "fit": 1}, "method": "One abrupt interface between two stoichiometric slabs in vacuum, at 0 K, with the film strained to the substrate. Indices are on the axes of each space group's standard setting. Each crystal was relaxed beforehand in r²SCAN+rVV10 in VASP. The learned potential PET-MAD ranked its faces and endings, and with D3 chose the arrangement, and but for magnetic metals and some other magnets set the film's thinning and inner displacements and each slab's far face, which DFT holds as they are. r²SCAN+rVV10 in our DFT code (PAW, 480 eV, dipole correction) relaxed up to 6 Å on each side of the interface, and the same atoms of each slab alone, for up to three pairs of endings. The values are those of the pair with the highest work of separation less the cost of its two cuts, which is the potential's less what the bare slabs gain in DFT. Band edges are those of the unstrained bulk crystals in HSE06, plus any spin–orbit shift, lined up by the atoms' potentials in each slab's middle, and followed to the interface along any field there. The spin–orbit shifts of Bi₂O₃ are HSE06's own, on that build. They're how far the whole zone's edges move, against the mean potential, when the coupling is turned on. The spin–orbit shifts of SrZnO₂ are from r²SCAN in VASP.", "check_against_measurements": {"summary": "The valence offsets were compared with published measurements on 103 pairs, whatever face was measured, and the conduction offsets on 40, many of them derived from measured gaps. They were 0.91 and 0.93 eV off (root mean square). Half of the valence offsets were within 0.38 eV, but 19 missed by over 1 eV, and the worst by 3.9 eV. Sorted afterwards, those with a face that is said to be made neutral by a partly filled plane, or with a warning of a field, did no better than predicting no change, and those with a gap of over 6 eV were about 1.2 eV off. The work and the dipole are unchecked. About a fifth of the library was added after this comparison: most of its magnets, ordered alloys and semimetals, every crystal of over 24 atoms, and those with Pr, Nd or a noble gas.", "properties": {"valence offset": {"bar": "missed, with a mean error in a change of 0.92 eV, against a bar of 0.35 and 1.76 for predicting no change", "least_change_taken_as_resolved": "0.95 eV"}, "conduction offset": {"bar": "missed, with a mean error in a change of 0.70 eV, against a bar of 0.35 and 1.42 for predicting no change", "least_change_taken_as_resolved": "0.95 eV"}}}, "warnings": ["Nothing tests how far the two crystals would react in time, or whether this interface could be grown. Other faces, endings or oxygen contents can give very different values."], "caution": "Some of these results are doubtful; see the notes after them.", "substrate": {"formula": "Bi2O3", "space_group": "P2_1/c", "lattice_lengths_A": [5.869, 8.058, 7.445], "face": "(010)", "cells_in_the_ending": 1, "outer_planes_before_relaxing": "BiO, BiO₂ at 1.3 Å, BiO₂ at 2.0 Å", "on_the_relaxed_bare_face": "each element's outermost atom lies at a depth of 0.0 Å for O and 0.1 Å for Bi", "hse06_gap_eV": 2.94, "r2scan_rvv10_gap_without_spin_orbit_coupling_eV": 2.6, "spin_orbit_coupling_included": true, "bare_ionisation_energy_eV": 5.73, "bare_electron_affinity_eV": 2.79}, "film": {"formula": "SrZnO2", "space_group": "Pnma", "lattice_lengths_A": [5.791, 3.333, 11.318], "face": "(001)", "cells_in_the_ending": 1, "outer_planes_before_relaxing": "O, SrZn at 1.0 Å, O₂ at 2.4 Å", "on_the_relaxed_bare_face": "each element's outermost atom lies at a depth of 0.0 Å for O, 0.6 Å for Zn and 0.9 Å for Sr", "note": "The lattice lengths are the unstrained crystal's, and the bare levels the strained film's.", "hse06_gap_eV": 3.86, "r2scan_rvv10_gap_without_spin_orbit_coupling_eV": 2.74, "spin_orbit_coupling_included": true, "bare_ionisation_energy_eV": 6.19, "bare_electron_affinity_eV": 2.34}, "fit": "4 cells of SrZnO₂(001) on 2 of Bi₂O₃(010), with [100] along [100], in 80.6 Å² and 228 atoms; the film is strained by +3.2% and +1.2% in the plane and −1.5% along its normal", "values": {"valence_offset_eV": -0.42, "conduction_offset_eV": 0.49, "work_of_separation_J_per_m2": 0.75, "shortest_distance_across_A": 2.27, "interface_dipole_eV": 0.04, "alignment": "straddling (type I), with the lower conduction edge in Bi₂O₃ and the higher valence edge in Bi₂O₃"}, "standard_errors": {}, "definitions": {"valence_offset_eV": "The film's valence edge less the substrate's.", "conduction_offset_eV": "The film's conduction edge less the substrate's.", "work_of_separation_J_per_m2": "The energy to part the interface into two relaxed slabs, with the film still strained.", "shortest_distance_across_A": "The shortest distance between an atom of the substrate and one of the film.", "interface_dipole_eV": "How far joining raises the film's levels against the substrate's, from where a common vacuum level puts them."}, "search": ["the learned potential PET-MAD, with D3's dispersion, relaxed 32 placings, and has a work of separation of 0.78 J/m² for this one", "Bi₂O₃ ends, before relaxing and in one cell of its face, in BiO, BiO₂ at 1.3 Å, BiO₂ at 2.0 Å", "SrZnO₂ ends, before relaxing and in one cell of its face, in O, SrZn at 1.0 Å, O₂ at 2.4 Å"], "other_endings": [], "bonding": "shortest distance across 2.27 Å (O–Bi, the film's atom first); contacts within 1.17 times their covalent radii and 0.7 Å of both atoms' shortest: O–Bi 2.5 per nm² at 2.27–2.33 Å, Sr–O 5.0 per nm² at 2.51–2.59 Å", "structure": {"cell_A": [[5.869, 0.0, 0.0], [-0.127, 13.738, 0.0], [0.0, 0.0, 56.0]], "symbols": "O Bi O Bi O O Bi O Bi O O Bi O Bi O O Bi O Bi O O Bi O Bi O O Bi O Bi O O Bi O Bi O O Bi O Bi O O Bi O Bi O O Bi O Bi O O Bi O Bi O O Bi O Bi O O Bi O Bi O O Bi O Bi O O Bi O Bi O O Bi O Bi O O Bi O Bi O O Bi O Bi O O Bi O Bi O O Bi O Bi O O Zn Sr O O Sr Zn O O Zn Sr O O Sr Zn O O Zn Sr O O Sr Zn O O Zn Sr O O Sr Zn O O Zn Sr O O Sr Zn O O Zn Sr O O Sr Zn O O Zn Sr O O Sr Zn O O Zn Sr O O Sr Zn O O Zn Sr O O Sr Zn O O Zn Sr O O Sr Zn O O Zn Sr O O Sr Zn O O Zn Sr O O Sr Zn O O Zn Sr O O Sr Zn O O Zn Sr O O Sr Zn O O Zn Sr O O Sr Zn O O Zn Sr O O Sr Zn O", "substrate_atoms": 100, "positions_from_the_learned_potential_A": [[0.53, 4.81, 7.19], [2.36, 5.8, 7.25], [3.38, 4.24, 8.25], [3.43, 1.82, 8.38], [1.5, 0.03, 8.53], [1.58, 6.76, 9.0], [5.34, 4.85, 9.02], [5.31, 2.51, 9.14], [0.52, 0.86, 10.2], [2.51, 2.02, 10.26], [3.86, 5.47, 11.21], [1.96, 4.39, 11.3], [0.96, 6.01, 12.41], [3.81, 1.53, 12.42], [0.05, 3.36, 12.53], [2.82, 3.51, 13.05], [4.93, 5.33, 13.16], [1.91, 0.86, 13.18], [0.92, 2.51, 14.3], [4.84, 1.42, 14.41], [0.41, 4.86, 15.2], [2.35, 5.94, 15.31], [3.35, 4.29, 16.43], [3.49, 1.9, 16.45], [1.38, 0.08, 16.56], [1.49, 6.79, 17.08], [5.25, 4.97, 17.19], [5.39, 2.58, 17.2], [0.52, 0.93, 18.33], [2.47, 2.01, 18.44], [3.9, 5.45, 19.23], [1.96, 4.36, 19.34], [0.96, 6.01, 20.46], [3.81, 1.53, 20.48], [0.05, 3.36, 20.59], [2.82, 3.51, 21.11], [4.92, 5.32, 21.2], [1.88, 0.83, 21.17], [0.91, 2.46, 22.33], [4.83, 1.35, 22.46], [0.38, 5.12, 23.18], [2.36, 6.13, 23.19], [3.35, 4.49, 24.6], [3.64, 2.33, 24.93], [1.62, 0.03, 24.62], [1.39, 6.86, 24.99], [5.37, 5.26, 25.06], [5.61, 2.96, 24.57], [0.67, 1.45, 25.98], [4.36, 2.35, 26.97], [3.4, 11.68, 7.19], [5.23, 12.67, 7.25], [0.39, 11.11, 8.25], [0.43, 8.69, 8.38], [4.37, 6.9, 8.53], [4.45, 13.62, 9.0], [2.34, 11.72, 9.02], [2.31, 9.38, 9.14], [3.39, 7.73, 10.2], [5.38, 8.89, 10.26], [0.86, 12.34, 11.21], [4.83, 11.26, 11.3], [3.83, 12.88, 12.41], [0.82, 8.4, 12.42], [2.92, 10.22, 12.53], [5.69, 10.38, 13.05], [1.93, 12.2, 13.16], [4.78, 7.73, 13.18], [3.79, 9.38, 14.3], [1.84, 8.29, 14.41], [3.28, 11.73, 15.2], [5.22, 12.81, 15.31], [0.35, 11.16, 16.43], [0.49, 8.77, 16.45], [4.26, 6.95, 16.56], [4.36, 13.66, 17.08], [2.25, 11.84, 17.19], [2.4, 9.44, 17.2], [3.39, 7.8, 18.33], [5.34, 8.88, 18.44], [0.9, 12.32, 19.23], [4.83, 11.23, 19.34], [3.83, 12.88, 20.46], [0.82, 8.4, 20.48], [2.92, 10.22, 20.59], [5.69, 10.38, 21.11], [1.92, 12.23, 21.19], [4.76, 7.73, 21.2], [3.81, 9.35, 22.33], [1.86, 8.28, 22.46], [3.4, 11.7, 23.58], [5.26, 12.9, 23.54], [0.42, 11.26, 24.75], [0.18, 9.05, 24.95], [4.21, 7.1, 24.35], [4.84, 0.19, 25.36], [2.31, 11.89, 25.45], [2.22, 9.39, 25.61], [3.03, 7.57, 26.25], [4.95, 9.04, 26.81], [4.5, 2.41, 48.81], [4.06, 0.69, 48.2], [0.93, 2.4, 47.9], [2.53, 0.69, 46.92], [5.56, 0.69, 46.57], [3.99, 2.41, 45.52], [1.19, 0.68, 45.36], [1.56, 2.4, 44.43], [4.39, 0.69, 43.52], [4.7, 2.4, 42.54], [1.86, 0.68, 42.5], [0.32, 2.41, 41.28], [3.25, 2.41, 41.11], [4.8, 0.69, 39.89], [1.76, 2.4, 39.85], [1.46, 0.68, 38.87], [4.48, 2.42, 37.94], [4.17, 0.7, 36.96], [1.14, 2.42, 36.92], [2.69, 0.7, 35.7], [5.62, 0.69, 35.54], [4.08, 2.42, 34.31], [1.24, 0.7, 34.27], [1.54, 2.42, 33.3], [4.37, 0.69, 32.37], [4.68, 2.43, 31.44], [1.82, 0.7, 31.34], [0.27, 2.43, 30.19], [3.24, 2.41, 30.01], [4.71, 0.74, 28.87], [1.76, 2.5, 28.74], [1.32, 0.69, 28.04], [4.47, 5.84, 48.81], [4.03, 4.12, 48.2], [0.89, 5.84, 47.9], [2.5, 4.12, 46.92], [5.53, 4.12, 46.57], [3.96, 5.84, 45.52], [1.16, 4.12, 45.36], [1.53, 5.84, 44.43], [4.36, 4.12, 43.52], [4.67, 5.84, 42.54], [1.83, 4.12, 42.5], [0.29, 5.84, 41.28], [3.22, 5.85, 41.11], [4.77, 4.12, 39.89], [1.73, 5.83, 39.85], [1.43, 4.12, 38.87], [4.44, 5.86, 37.94], [4.14, 4.14, 36.96], [1.11, 5.86, 36.92], [2.65, 4.13, 35.7], [5.59, 4.13, 35.54], [4.04, 5.86, 34.31], [1.21, 4.14, 34.27], [1.51, 5.86, 33.3], [4.34, 4.15, 32.4], [4.7, 5.83, 31.39], [1.85, 4.15, 31.36], [0.37, 5.86, 30.21], [3.35, 5.82, 29.88], [4.81, 4.05, 28.73], [1.77, 5.76, 28.7], [1.31, 4.12, 27.88], [4.44, 9.28, 48.81], [4.0, 7.55, 48.2], [0.86, 9.27, 47.9], [2.46, 7.56, 46.92], [5.49, 7.56, 46.57], [3.93, 9.28, 45.52], [1.13, 7.55, 45.36], [1.5, 9.27, 44.43], [4.33, 7.55, 43.52], [4.63, 9.27, 42.54], [1.8, 7.55, 42.5], [0.26, 9.27, 41.28], [3.19, 9.28, 41.11], [4.74, 7.56, 39.89], [1.7, 9.27, 39.85], [1.39, 7.55, 38.87], [4.41, 9.29, 37.94], [4.11, 7.57, 36.96], [1.08, 9.29, 36.92], [2.62, 7.57, 35.7], [5.56, 7.56, 35.54], [4.01, 9.29, 34.31], [1.18, 7.57, 34.27], [1.48, 9.29, 33.3], [4.33, 7.59, 32.32], [4.68, 9.35, 31.39], [1.9, 7.59, 31.29], [0.32, 9.34, 30.17], [3.31, 9.34, 29.89], [4.99, 7.61, 28.91], [1.76, 9.4, 28.65], [1.51, 7.57, 28.03], [4.41, 12.71, 48.81], [3.97, 10.99, 48.2], [0.83, 12.71, 47.9], [2.43, 10.99, 46.92], [5.46, 10.99, 46.57], [3.9, 12.71, 45.52], [1.1, 10.99, 45.36], [1.47, 12.71, 44.43], [4.29, 10.99, 43.52], [4.6, 12.71, 42.54], [1.77, 10.99, 42.5], [0.23, 12.71, 41.28], [3.16, 12.71, 41.11], [4.7, 10.99, 39.89], [1.67, 12.7, 39.85], [1.36, 10.99, 38.87], [4.38, 12.72, 37.94], [4.08, 11.01, 36.96], [1.05, 12.73, 36.92], [2.59, 11.0, 35.7], [5.53, 11.0, 35.54], [3.98, 12.72, 34.31], [1.14, 11.01, 34.27], [1.45, 12.73, 33.3], [4.27, 11.01, 32.4], [4.58, 12.69, 31.39], [1.81, 11.01, 31.34], [0.21, 12.67, 30.19], [3.21, 12.71, 29.9], [4.83, 10.93, 28.59], [1.63, 12.71, 28.77], [1.39, 11.09, 27.84]], "relaxed_positions_A": [[0.53, 4.81, 7.19], [2.36, 5.8, 7.25], [3.38, 4.24, 8.25], [3.43, 1.82, 8.38], [1.5, 0.03, 8.53], [1.58, 6.76, 9.0], [5.34, 4.85, 9.02], [5.31, 2.51, 9.14], [0.52, 0.86, 10.2], [2.51, 2.02, 10.26], [3.86, 5.47, 11.21], [1.96, 4.39, 11.3], [0.96, 6.01, 12.41], [3.81, 1.53, 12.42], [0.05, 3.36, 12.53], [2.82, 3.51, 13.05], [4.93, 5.33, 13.16], [1.91, 0.86, 13.18], [0.92, 2.51, 14.3], [4.84, 1.42, 14.41], [0.41, 4.86, 15.2], [2.35, 5.94, 15.31], [3.35, 4.29, 16.43], [3.49, 1.9, 16.45], [1.38, 0.08, 16.56], [1.49, 6.79, 17.08], [5.25, 4.97, 17.19], [5.39, 2.58, 17.2], [0.52, 0.93, 18.33], [2.47, 2.01, 18.44], [3.9, 5.45, 19.23], [1.96, 4.36, 19.34], [0.96, 6.01, 20.46], [3.81, 1.53, 20.48], [0.05, 3.36, 20.59], [2.82, 3.51, 21.11], [4.92, 5.32, 21.19], [1.88, 0.83, 21.16], [0.91, 2.46, 22.33], [4.8, 1.38, 22.48], [0.38, 5.11, 23.18], [2.35, 6.12, 23.18], [3.37, 4.47, 24.55], [3.67, 2.29, 24.86], [1.6, 0.01, 24.59], [1.39, 6.85, 24.98], [5.36, 5.24, 25.06], [5.63, 2.96, 24.55], [0.68, 1.47, 26.0], [4.43, 2.32, 26.92], [3.4, 11.68, 7.19], [5.23, 12.67, 7.25], [0.39, 11.11, 8.25], [0.43, 8.69, 8.38], [4.37, 6.9, 8.53], [4.45, 13.62, 9.0], [2.34, 11.72, 9.02], [2.31, 9.38, 9.14], [3.39, 7.73, 10.2], [5.38, 8.89, 10.26], [0.86, 12.34, 11.21], [4.83, 11.26, 11.3], [3.83, 12.88, 12.41], [0.82, 8.4, 12.42], [2.92, 10.22, 12.53], [5.69, 10.38, 13.05], [1.93, 12.2, 13.16], [4.78, 7.73, 13.18], [3.79, 9.38, 14.3], [1.84, 8.29, 14.41], [3.28, 11.73, 15.2], [5.22, 12.81, 15.31], [0.35, 11.16, 16.43], [0.49, 8.77, 16.45], [4.26, 6.95, 16.56], [4.36, 13.66, 17.08], [2.25, 11.84, 17.19], [2.4, 9.44, 17.2], [3.39, 7.8, 18.33], [5.34, 8.88, 18.44], [0.9, 12.32, 19.23], [4.83, 11.23, 19.34], [3.83, 12.88, 20.46], [0.82, 8.4, 20.48], [2.92, 10.22, 20.59], [5.69, 10.38, 21.11], [1.93, 12.22, 21.19], [4.76, 7.74, 21.19], [3.81, 9.35, 22.33], [1.85, 8.28, 22.45], [3.41, 11.71, 23.58], [5.28, 12.89, 23.54], [0.42, 11.26, 24.75], [0.18, 9.05, 24.95], [4.19, 7.08, 24.35], [4.86, 0.18, 25.34], [2.32, 11.9, 25.44], [2.22, 9.38, 25.59], [3.02, 7.57, 26.24], [4.94, 9.05, 26.79], [4.51, 2.4, 48.8], [4.08, 0.68, 48.19], [0.94, 2.39, 47.89], [2.54, 0.68, 46.91], [5.57, 0.68, 46.56], [4.0, 2.4, 45.51], [1.2, 0.67, 45.35], [1.58, 2.39, 44.42], [4.4, 0.67, 43.5], [4.71, 2.39, 42.53], [1.88, 0.67, 42.49], [0.33, 2.4, 41.27], [3.27, 2.4, 41.1], [4.81, 0.68, 39.88], [1.78, 2.39, 39.84], [1.47, 0.67, 38.86], [4.49, 2.41, 37.93], [4.19, 0.69, 36.95], [1.15, 2.41, 36.91], [2.7, 0.69, 35.69], [5.63, 0.68, 35.53], [4.09, 2.41, 34.3], [1.25, 0.69, 34.26], [1.55, 2.41, 33.29], [4.35, 0.68, 32.35], [4.67, 2.43, 31.43], [1.82, 0.69, 31.34], [0.27, 2.42, 30.19], [3.24, 2.4, 29.98], [4.71, 0.73, 28.86], [1.74, 2.48, 28.73], [1.29, 0.68, 28.03], [4.48, 5.83, 48.8], [4.04, 4.11, 48.19], [0.91, 5.83, 47.89], [2.51, 4.11, 46.91], [5.54, 4.11, 46.56], [3.97, 5.83, 45.51], [1.17, 4.11, 45.35], [1.54, 5.83, 44.42], [4.37, 4.11, 43.5], [4.68, 5.83, 42.53], [1.85, 4.11, 42.49], [0.3, 5.83, 41.27], [3.24, 5.83, 41.1], [4.78, 4.11, 39.88], [1.75, 5.82, 39.84], [1.44, 4.11, 38.86], [4.46, 5.85, 37.93], [4.16, 4.13, 36.95], [1.12, 5.85, 36.91], [2.67, 4.12, 35.69], [5.6, 4.12, 35.53], [4.06, 5.84, 34.3], [1.22, 4.13, 34.26], [1.52, 5.85, 33.29], [4.32, 4.14, 32.39], [4.69, 5.82, 31.38], [1.84, 4.14, 31.35], [0.36, 5.85, 30.2], [3.34, 5.8, 29.86], [4.8, 4.04, 28.71], [1.76, 5.75, 28.68], [1.3, 4.11, 27.85], [4.45, 9.26, 48.8], [4.01, 7.54, 48.19], [0.88, 9.26, 47.89], [2.48, 7.55, 46.91], [5.51, 7.55, 46.56], [3.94, 9.26, 45.51], [1.14, 7.54, 45.35], [1.51, 9.26, 44.42], [4.34, 7.54, 43.5], [4.65, 9.26, 42.53], [1.81, 7.54, 42.49], [0.27, 9.26, 41.27], [3.2, 9.27, 41.1], [4.75, 7.54, 39.88], [1.71, 9.26, 39.84], [1.41, 7.54, 38.86], [4.43, 9.28, 37.93], [4.12, 7.56, 36.95], [1.09, 9.28, 36.91], [2.64, 7.55, 35.69], [5.57, 7.55, 35.53], [4.03, 9.28, 34.3], [1.19, 7.56, 34.26], [1.49, 9.28, 33.29], [4.31, 7.57, 32.31], [4.67, 9.34, 31.38], [1.9, 7.58, 31.28], [0.32, 9.33, 30.16], [3.31, 9.32, 29.87], [4.98, 7.6, 28.89], [1.75, 9.39, 28.64], [1.5, 7.56, 28.01], [4.42, 12.7, 48.8], [3.98, 10.98, 48.19], [0.84, 12.7, 47.89], [2.44, 10.98, 46.91], [5.48, 10.98, 46.56], [3.91, 12.7, 45.51], [1.11, 10.98, 45.35], [1.48, 12.7, 44.42], [4.31, 10.98, 43.5], [4.62, 12.69, 42.53], [1.78, 10.98, 42.49], [0.24, 12.7, 41.27], [3.17, 12.7, 41.1], [4.72, 10.98, 39.88], [1.68, 12.69, 39.84], [1.37, 10.98, 38.86], [4.39, 12.71, 37.93], [4.09, 11.0, 36.95], [1.06, 12.71, 36.91], [2.6, 10.99, 35.69], [5.54, 10.99, 35.53], [3.99, 12.71, 34.3], [1.16, 11.0, 34.26], [1.46, 12.72, 33.29], [4.25, 10.99, 32.39], [4.58, 12.68, 31.38], [1.81, 11.0, 31.34], [0.21, 12.67, 30.19], [3.2, 12.7, 29.89], [4.82, 10.91, 28.59], [1.62, 12.69, 28.75], [1.36, 11.07, 27.83]], "largest_force_eV_per_A": 0.074}, "notes_on_the_results": {"warnings": ["The joined cell has rearranged, moving an atom of O in Bi₂O₃ by 2.0 Å, and another search could end elsewhere.", "The comparison with measurements had no search of the whole zone, and took every spin–orbit shift from r²SCAN, so it doesn't test how the edges of Bi₂O₃ are found here."]}, "run_times": ["structure search with the learned potential PET-MAD and D3 (228 atoms): 572 s on 16 vCPUs (AMD EPYC).", "r²SCAN+rVV10 potentials and edges of a bulk crystal in our DFT code, 2 runs (16 to 20 atoms): 8 to 10 s each on 16 vCPUs (AMD EPYC, Intel Xeon).", "HSE06 band edges of a bulk crystal in our DFT code (20 atoms): 19 s on 60 vCPUs (Intel Xeon).", "HSE06 band edges of a bulk crystal in our DFT code (16 atoms): 8 s on 16 vCPUs (AMD EPYC).", "r²SCAN+rVV10 relaxation of a slab in our DFT code, 3 runs (100 to 228 atoms): 399 to 1,126 s each on 16 vCPUs (Intel Xeon).", "r²SCAN+rVV10 single point of a slab in our DFT code, 3 runs (100 to 228 atoms): 64 to 346 s each on 16 vCPUs (AMD EPYC, Intel Xeon).", "HSE06 band edges of Bi₂O₃, at listed points and over the zone, in our DFT code (20 atoms): 18 s on 16 vCPUs (AMD EPYC).", "HSE06 band edges of Bi₂O₃ over the zone, without and with spin–orbit coupling, each started from r²SCAN, in our DFT code (20 atoms): 169 s on 16 vCPUs (Intel Xeon).", "HSE06 band edges of SrZnO₂, at listed points and over the zone, in our DFT code (16 atoms): 15 s on 16 vCPUs (AMD EPYC)."]}